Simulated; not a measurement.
{"series": "Grain boundaries in CuAl2 (θ phase): symmetric tilt about [001]", "what_changes": "the tilt angle, which is 0° on (100)", "about": "These values are gathered from the members' own records, and the series may have further members that aren't given here. A pair of members is compared in the methods that have both. The methods disagree on it if two put it in opposite orders, each by more than any stated margin, and it's otherwise too close to tell if one is within that margin. Signs are counted likewise. A percentage is null where the mean size is within the margin. Agreement between methods doesn't show that they're right.", "quantities": [{"quantity": "the boundary's energy, in J/m²", "methods_and_checks": ["DFT at 0 K in the DFT code, on the lowest form that a search with potentials found, but for any that was set aside. r²SCAN relaxed it, and PBEsol and RPBE are single points, scaled to their own bulk volumes. The boundary has the crystal's own composition. The parted faces keep the boundary's repeat, with no larger reconstruction, and may keep part of the boundary. A larger repeat or a further search may find a weaker cut. Our energies of conducting compounds' boundaries have no lab check, as we found no usable measurement."], "members": [{"member": "22.6°, Σ13 (510)[001] symmetric tilt boundary", "note": "Few or none of the search's random starts led straight to this form, so a lower one may well exist.", "r²SCAN": 0.468, "PBEsol": 0.491, "RPBE": 0.425}, {"member": "36.9°, Σ5 (310)[001] symmetric tilt boundary", "r²SCAN": 0.273, "PBEsol": 0.285, "RPBE": 0.25}, {"member": "53.1°, Σ5 (210)[001] symmetric tilt boundary", "r²SCAN": 0.379, "PBEsol": 0.384, "RPBE": 0.333}], "agreement": {"margin": 0.02, "all methods": {"on_each_member's_sign": {"agree": 3, "disagree": 0}, "on_each_pair's_order": {"agree": 3, "disagree": 0}}, "PBEsol against r²SCAN": {"on_each_member's_sign": {"agree": 3, "disagree": 0}, "on_each_pair's_order": {"agree": 3, "disagree": 0}, "mean_difference": 0.0133, "mean_absolute_difference_as_percent_of_the_mean_size": 3.6, "mean_absolute_difference_in_changes_between_members_as_percent_of_their_mean_size": 9.2}, "RPBE against r²SCAN": {"on_each_member's_sign": {"agree": 3, "disagree": 0}, "on_each_pair's_order": {"agree": 3, "disagree": 0}, "mean_difference": -0.0373, "mean_absolute_difference_as_percent_of_the_mean_size": 10.0, "mean_absolute_difference_in_changes_between_members_as_percent_of_their_mean_size": 11.8}}}, {"quantity": "the work of separation, in J/m²", "methods_and_checks": ["DFT at 0 K in the DFT code, on the lowest form that a search with potentials found, but for any that was set aside. r²SCAN relaxed it, and PBEsol and RPBE are single points, scaled to their own bulk volumes. The boundary has the crystal's own composition. The parted faces keep the boundary's repeat, with no larger reconstruction, and may keep part of the boundary. A larger repeat or a further search may find a weaker cut. Our energies of conducting compounds' boundaries have no lab check, as we found no usable measurement."], "members": [{"member": "22.6°, Σ13 (510)[001] symmetric tilt boundary", "note": "Few or none of the search's random starts led straight to this form, so a lower one may well exist.", "r²SCAN": 2.19, "PBEsol": 2.43, "RPBE": 1.78}, {"member": "36.9°, Σ5 (310)[001] symmetric tilt boundary", "r²SCAN": 2.49, "PBEsol": 2.67, "RPBE": 2.0}, {"member": "53.1°, Σ5 (210)[001] symmetric tilt boundary", "r²SCAN": 2.13, "PBEsol": 2.35, "RPBE": 1.71}], "agreement": {"margin": 0.04, "all methods": {"on_each_member's_sign": {"agree": 3, "disagree": 0}, "on_each_pair's_order": {"agree": 3, "disagree": 0}}, "PBEsol against r²SCAN": {"on_each_member's_sign": {"agree": 3, "disagree": 0}, "on_each_pair's_order": {"agree": 3, "disagree": 0}, "mean_difference": 0.213, "mean_absolute_difference_as_percent_of_the_mean_size": 9.4, "mean_absolute_difference_in_changes_between_members_as_percent_of_their_mean_size": 16.7}, "RPBE against r²SCAN": {"on_each_member's_sign": {"agree": 3, "disagree": 0}, "on_each_pair's_order": {"agree": 3, "disagree": 0}, "mean_difference": -0.44, "mean_absolute_difference_as_percent_of_the_mean_size": 19.4, "mean_absolute_difference_in_changes_between_members_as_percent_of_their_mean_size": 22.2}}}, {"quantity": "the excess volume, in Å³/Å²", "methods_and_checks": ["DFT at 0 K in the DFT code, on the lowest form that a search with potentials found, but for any that was set aside. r²SCAN relaxed it, and PBEsol and RPBE are single points, scaled to their own bulk volumes. The boundary has the crystal's own composition. The parted faces keep the boundary's repeat, with no larger reconstruction, and may keep part of the boundary. A larger repeat or a further search may find a weaker cut. Our energies of conducting compounds' boundaries have no lab check, as we found no usable measurement."], "members": [{"member": "22.6°, Σ13 (510)[001] symmetric tilt boundary", "note": "Few or none of the search's random starts led straight to this form, so a lower one may well exist.", "r²SCAN": 0.02}, {"member": "36.9°, Σ5 (310)[001] symmetric tilt boundary", "r²SCAN": 0.07}, {"member": "53.1°, Σ5 (210)[001] symmetric tilt boundary", "r²SCAN": 0.02}]}]}